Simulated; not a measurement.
{"series": "Competing phases: perovskite SrMO₃ with 4 Sn for M in 8 formula units, with its cations in a quasi-random order, stress-free", "what_changes": "M", "about": "These values are gathered from the members' own records, and the series may have further members that aren't given here. A pair of members is compared in the methods that have both. The methods disagree on it if two put it in opposite orders, each by more than any stated margin, and it's otherwise too close to tell if one is within that margin. Signs are counted likewise. A percentage is null where the mean size is within the margin. Agreement between methods doesn't show that they're right.", "quantities": [{"quantity": "its energy over the compounds into which it could split, in meV per formula unit", "methods_and_checks": ["DFT in VASP at 0 K, in small ordered cells, from structures that the learned potential PET-MAD proposed. Each functional has its own relaxations, but for HSE06, which is on the r²SCAN+rVV10 structures. For such cells it has no check against measurements. A doped cell is one arrangement in one shape of cell, either of which can decide the sign of a change."], "members": [{"member": "Hf", "note": "As the cell repeats, its added Sn atoms form an endless network of sites under 4 Å apart.", "r²SCAN+rVV10": -34.5, "PBEsol": -36.1, "LDA": -38.1, "HSE06": -31.1}, {"member": "Ti", "note": "As the cell repeats, its added Sn atoms form an endless network of sites under 4 Å apart.", "r²SCAN+rVV10": 40.7, "PBEsol": 47.4, "LDA": 49.4, "HSE06": 45.5}, {"member": "Zr", "note": "As the cell repeats, its added Sn atoms form an endless network of sites under 4 Å apart.", "r²SCAN+rVV10": -39.2, "PBEsol": -45.3, "LDA": -45.8, "HSE06": -37.6}], "agreement": {"margin": 1.5, "all methods": {"on_each_member's_sign": {"agree": 3, "disagree": 0}, "on_each_pair's_order": {"agree": 3, "disagree": 0}}, "PBEsol against r²SCAN+rVV10": {"on_each_member's_sign": {"agree": 3, "disagree": 0}, "on_each_pair's_order": {"agree": 3, "disagree": 0}, "mean_difference": -0.333, "mean_absolute_difference_as_percent_of_the_mean_size": 12.6, "mean_absolute_difference_in_changes_between_members_as_percent_of_their_mean_size": 16.0}, "LDA against r²SCAN+rVV10": {"on_each_member's_sign": {"agree": 3, "disagree": 0}, "on_each_pair's_order": {"agree": 3, "disagree": 0}, "mean_difference": -0.5, "mean_absolute_difference_as_percent_of_the_mean_size": 16.5, "mean_absolute_difference_in_changes_between_members_as_percent_of_their_mean_size": 19.1}, "HSE06 against r²SCAN+rVV10": {"on_each_member's_sign": {"agree": 3, "disagree": 0}, "on_each_pair's_order": {"agree": 3, "disagree": 0}, "mean_difference": 3.27, "mean_absolute_difference_as_percent_of_the_mean_size": 8.6, "mean_absolute_difference_in_changes_between_members_as_percent_of_their_mean_size": 4.0}}}]}